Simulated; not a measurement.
{"formula": "Ra2GdPaO6", "space_group": "Fm-3m", "property": "Bader charges", "method": {"name": "r²SCAN, with Bader's analysis of the density", "program": "our DFT code", "known_error": "In our tests on over 100 crystals, our DFT code's and VASP's mean charges of an element differed by 0.01 e in the median, and by about 0.3 e at most, in perchlorates, where our DFT code's match a calculation with all the electrons."}, "notes": ["A Bader charge is not an oxidation state: in a salt it's usually smaller, and in an alloy it also counts how the atoms share the space.", "Our own script averages the atoms' charges, and gives any maximum of the density on a bond between two like atoms of a non-metal or metalloid to those atoms.", "The values leave out spin–orbit coupling.", "The remaining notes are on the crystal's structure and ground state.", "Nearly all the compounds of Ra from which the hull is built are copies of like elements' compounds, so a missing competing phase is likelier than usual.", "Few compounds of Pa have been made, so a missing competing phase is likelier than usual.", "The gap in r²SCAN is typically 20 to 30% too narrow, by our tests.", "With spin–orbit coupling a gap in r²SCAN is usually too narrow, so it needn't be nearer the real one than the gap without.", "r²SCAN can choose the wrong magnetic order, or give one to a crystal that really has none."], "caution": "The crystal's structure or ground state is in some doubt; see the notes after the results.", "values": {"mean_charges_e": {"Ra": 1.62, "Gd": 2.13, "Pa": 2.88, "O": -1.37}, "mean_basin_volumes_Å3": {"Ra": 27.9, "Gd": 14.1, "Pa": 15.2, "O": 15.4}}, "structure": {"cell": {"a": 8.924}, "sites": [["Ra", "8c", 0.25, 0.25, 0.25], ["Gd", "4a", 0, 0, 0], ["Pa", "4b", 0.5, 0.5, 0.5], ["O", "24e", 0.2561, 0, 0]], "relaxed_in": "r²SCAN", "starting_structure": "a guess, made by putting other elements into another crystal's structure, with its cell estimated from like compounds, by learned potentials and a fit to DFT's volumes"}, "ground_state": {"method": "r²SCAN", "program": "our DFT code", "energy_above_hull_meV_per_atom": 0, "magnetic_order": "ferromagnetic", "kind_of_order_is_decided_in_this_method": false}, "notes_on_the_results": {"notes": ["The remaining notes are on the crystal's structure and ground state.", "The magnetic order is undecided, since the lowest states are too close to rank with confidence."]}, "run_times": {"this_property": ["Our DFT code, r²SCAN single point with Bader charges (10 atoms, 6×6×6 k-mesh, spin-polarised): 37 s on 4 vCPUs (Intel Xeon)."]}}